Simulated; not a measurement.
{"formula": "GdScBr6", "space_group": "C2", "property": "Bader charges", "method": {"name": "r²SCAN+rVV10, with Bader's analysis of the density", "program": "our DFT code", "known_error": "In our tests on over 100 crystals, our DFT code's and VASP's mean charges of an element differed by 0.01 e in the median, and by about 0.3 e at most, in perchlorates, where our DFT code's match a calculation with all the electrons."}, "notes": ["A Bader charge is not an oxidation state: in a salt it's usually smaller, and in an alloy it also counts how the atoms share the space.", "Our own script averages the atoms' charges, and gives any maximum of the density on a bond between two like atoms of a non-metal or metalloid to those atoms.", "The remaining notes are on the crystal's structure and ground state.", "The gap of a halide in r²SCAN+rVV10 is typically 25 to 35% too narrow, by our tests.", "r²SCAN+rVV10 can choose the wrong magnetic order, or give one to a crystal that really has none."], "caution": "The crystal's structure or ground state is in some doubt; see the notes after the results.", "structure": {"cell": {"a": 6.92, "b": 11.975, "c": 6.713, "beta": 110.04}, "sites": [["Gd", "2a", 0, 0, 0], ["Sc", "2a", 0, 0.6674, 0], ["Br", "4c", 0.2306, 0.8246, 0.2501], ["Br", "4c", 0.232, 0.6649, 0.7576], ["Br", "4c", 0.2418, 0.5128, 0.2461]], "relaxed_in": "r²SCAN+rVV10", "starting_structure": "a guess, made by putting other elements into another crystal's structure, and relaxing or resizing it with learned potentials"}, "values": {"mean_charges_e": {"Gd": 2.0, "Sc": 1.92, "Br": -0.65}, "mean_basin_volumes_Å3": {"Gd": 16.9, "Sc": 10.3, "Br": 38.6}}, "ground_state": {"method": "r²SCAN+rVV10", "program": "our DFT code", "energy_above_hull_meV_per_atom": 19, "magnetic_order": "ferromagnetic", "kind_of_order_is_decided_in_this_method": false}, "notes_on_the_results": {"notes": ["The remaining notes are on the crystal's structure and ground state.", "The magnetic order is undecided, since the lowest states are too close to rank with confidence.", "The gap depends on the order: in r²SCAN+rVV10 and on the same k-points, another state, with opposed spins and no net moment, has a gap that is 0.07 eV wider."]}, "run_times": {"this_property": ["Our DFT code, r²SCAN+rVV10 single point with Bader charges (8 atoms, 192 k-points, spin-polarised): 38 s on 16 vCPUs (AMD EPYC)."]}}